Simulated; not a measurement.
{"material": "Cmcm YGe₃(001) on C2/c SrAl₄O₇(110)", "family": "metals on semiconductors and insulators", "design": {"substrate": "SrAl4O7", "film": "YGe3", "fit": 1}, "method": "One abrupt interface between two stoichiometric slabs in vacuum, at 0 K, with the film strained to the substrate. Indices are on the axes of each space group's standard setting. Each crystal was relaxed beforehand in r²SCAN+rVV10 in VASP. The learned potential PET-MAD ranked its faces and endings, and with D3 chose the arrangement, and but for magnetic metals and some other magnets set the film's thinning and inner displacements and each slab's far face, which DFT holds as they are. r²SCAN+rVV10 in our DFT code (PAW, 480 eV, dipole correction) relaxed up to 6 Å on each side of the interface, and the same atoms of each slab alone, for up to three pairs of endings. The values are those of the pair with the highest work of separation less the cost of its two cuts, which is the potential's less what the bare slabs gain in DFT. Band edges are those of the unstrained bulk crystals in HSE06, plus any spin–orbit shift from r²SCAN in VASP, lined up by the atoms' potentials in each slab's middle, and followed to the interface along any field there.", "check_against_measurements": {"summary": "The barriers were compared with published measurements on 249 pairs, whatever face was measured and with a pair's two barriers related by its measured gap, and were 0.45 eV off for electrons and 0.53 for holes (root mean square), with the largest misses on wide gaps. Their differences between two substrates under one metal beat predicting none, though for electrons only narrowly without the gaps of over 5 eV, but those between two metals on one substrate didn't: they were 0.44 eV off against 0.38, though 70% of those measured at 0.2 eV or more had the right sign. The works were compared with those of 62 pairs, mostly from liquid drops on ceramics or glass and then raised by 28% (the median by which the solid metals' calculated surface energies exceed their liquids' measured surface tensions), and were 0.76 J/m² too high on average, most of all on nitrides, SiC and diamond, and their differences were worse than predicting none (1.04 against 0.54 J/m²). The dipole is unchecked. Where two metals' barriers were calculated to differ by 0.65 eV or more, the measured difference was typically a third of that, so a ranking of metals is the calculation's, and may not hold in real contacts. The 25 electron barriers that were calculated at 0.6 eV or less, with 1.5 eV or more for holes, were 0.5 eV too low on average. About a fifth of the library was added after this comparison: most of its magnets, ordered alloys and semimetals, every crystal of over 24 atoms, and those with Pr, Nd or a noble gas. Eleven electron barriers with those metals, seven of them Cr's, were then 0.77 eV off, or 0.43 without Cr on BN, which was 2.2 eV too low. Three more were stopped unfinished.", "properties": {"electron barrier": {"bar": "missed, with an error in a change of substrate of 0.63 eV, against a bar of 0.40 and 1.31 for predicting no change", "least_change_taken_as_resolved": "0.65 eV"}, "hole barrier": {"bar": "missed, with an error in a change of substrate of 0.80 eV, against a bar of 0.40 and 1.71 for predicting no change", "least_change_taken_as_resolved": "0.8 eV"}}, "failed": {"a barrier's change between two metals on one substrate": "an error of 0.44 eV, against a bar of 0.40 and 0.38 for predicting no change", "work of separation": "an error in a change of 1.04 J/m², against a bar of 0.45 and 0.54 for predicting no change"}}, "known_limit": "Against measurements of liquid metals on crystals with a gap, this method's works of separation did worse than predicting no change. They are those of ideal, clean faces, and can be many times the measured ones, above all on diamond, SiC and nitrides.", "warnings": ["Nothing tests how far the two crystals would react in time, or whether this interface could be grown. Other faces, endings or oxygen contents can give very different values."], "caution": "Some of these results are doubtful; see the notes after them.", "substrate": {"formula": "SrAl4O7", "space_group": "C2/c", "lattice_lengths_A": [13.008, 9.011, 5.534], "face": "(110)", "cells_in_the_ending": 1, "outer_planes_before_relaxing": "AlO, O₂ at 0.5 Å, Sr at 0.8 Å, AlO at 1.3 Å", "on_the_relaxed_bare_face": "each element's outermost atom lies at a depth of 0.0 Å for O, 0.5 Å for Al and 0.8 Å for Sr", "hse06_gap_eV": 5.59, "r2scan_rvv10_gap_without_spin_orbit_coupling_eV": 4.42, "spin_orbit_coupling_included": true, "bare_ionisation_energy_eV": 6.87, "bare_electron_affinity_eV": 1.28}, "film": {"formula": "YGe3", "space_group": "Cmcm", "lattice_lengths_A": [3.998, 21.045, 3.886], "face": "(001)", "cells_in_the_ending": 1, "outer_planes_before_relaxing": "YGe₃, YGe₃ at 1.9 Å", "on_the_relaxed_bare_face": "each element's outermost atom lies at a depth of 0.0 Å for Ge and 0.1 Å for Y", "note": "The lattice lengths are the unstrained crystal's, and the bare levels the strained film's.", "bare_work_function_eV": 4.14}, "fit": "2 cells of YGe₃(001) on 2 of SrAl₄O₇(110), with [100] along [1-10], in 85.3 Å² and 192 atoms; the film is strained by +3.8% and −2.4% in the plane and −0.1% along its normal", "values": {"electron_barrier_eV": 1.72, "hole_barrier_eV": 3.87, "work_of_separation_J_per_m2": 1.61, "shortest_distance_across_A": 1.88, "interface_dipole_eV": 1.14}, "standard_errors": {}, "definitions": {"electron_barrier_eV": "The substrate's conduction edge less the Fermi level.", "hole_barrier_eV": "The Fermi level less the substrate's valence edge.", "work_of_separation_J_per_m2": "The energy to part the interface into two relaxed slabs, with the film still strained.", "shortest_distance_across_A": "The shortest distance between an atom of the substrate and one of the film.", "interface_dipole_eV": "How far joining raises the film's levels against the substrate's, from where a common vacuum level puts them."}, "search": ["the learned potential PET-MAD, with D3's dispersion, relaxed 32 placings, and has a work of separation of 1.69 J/m² for this one", "SrAl₄O₇ ends, before relaxing and in one cell of its face, in AlO, O₂ at 0.5 Å, Sr at 0.8 Å, AlO at 1.3 Å", "YGe₃ ends, before relaxing and in one cell of its face, in YGe₃, YGe₃ at 1.9 Å"], "other_endings": [], "bonding": "shortest distance across 1.88 Å (Ge–O, the film's atom first); contacts within 1.17 times their covalent radii and 0.7 Å of both atoms' shortest: Ge–O 1.2 per nm² at 1.88 Å, Y–O 3.5 per nm² at 2.14–2.77 Å, Ge–Al 2.3 per nm² at 2.39–2.52 Å, Ge–Sr 3.5 per nm² at 3.12–3.58 Å", "structure": {"cell_A": [[-1.801, 7.704, 0.0], [-11.068, 0.0, 0.0], [0.0, 0.0, 46.08]], "symbols": "O Al O O Sr O Al Al O O Al O O Al O O Al Al O Sr O O Al O O Al O O Sr O Al Al O O Al O O Al O O Al Al O Sr O O Al O O Al O O Sr O Al Al O O Al O O Al O O Al Al O Sr O O Al O O Al O O Sr O Al Al O O Al O O Al O O Al Al O Sr O O Al O O Al O O Sr O Al Al O O Al O O Al O O Al Al O Sr O O Al O O Al O O Sr O Al Al O O Al O O Al O O Al Al O Sr O O Al O Y Ge Ge Ge Y Ge Ge Ge Y Ge Ge Ge Y Ge Ge Ge Y Ge Ge Ge Y Ge Ge Ge Y Ge Ge Ge Y Ge Ge Ge Y Ge Ge Ge Y Ge Ge Ge Y Ge Ge Ge Y Ge Ge Ge", "substrate_atoms": 144, "positions_from_the_learned_potential_A": [[-2.52, 6.04, 6.62], [-6.61, 5.31, 7.07], [-3.12, 1.97, 7.14], [-5.34, 6.39, 7.27], [-5.08, 0.81, 7.39], [-1.03, 3.84, 7.95], [-3.74, 6.12, 7.89], [-2.67, 3.03, 8.37], [-3.8, 4.46, 8.63], [-3.11, 7.38, 8.9], [-5.35, 3.79, 9.3], [-5.01, 2.11, 9.57], [-2.23, 2.39, 9.95], [-1.86, 0.7, 10.18], [-5.89, 4.8, 10.57], [-3.45, 0.02, 10.73], [-4.63, 1.31, 11.07], [-5.34, 6.13, 11.53], [-0.69, 0.6, 11.54], [-2.22, 3.87, 12.01], [-3.77, 5.87, 12.24], [-4.09, 2.23, 12.42], [-2.58, 7.03, 12.8], [-6.54, 6.28, 12.81], [-6.2, 3.46, 13.98], [-4.63, 2.7, 13.99], [-3.12, 7.5, 14.38], [-3.43, 3.87, 14.55], [-4.99, 5.87, 14.79], [-4.72, 1.43, 15.25], [-1.86, 3.62, 15.26], [-0.78, 0.72, 15.73], [-1.95, 2.02, 16.07], [-1.32, 4.96, 16.21], [-3.54, 1.35, 16.6], [-4.99, 7.37, 16.87], [-2.22, 7.64, 17.24], [-1.86, 5.96, 17.51], [-4.08, 2.34, 17.9], [-3.45, 5.28, 18.04], [-4.63, 6.58, 18.38], [-3.54, 3.68, 18.84], [-6.22, 5.87, 18.85], [-0.42, 1.43, 19.32], [-1.97, 3.44, 19.55], [-4.09, 7.5, 19.73], [-6.31, 4.6, 20.11], [-4.74, 3.84, 20.12], [-4.4, 1.02, 21.29], [-2.83, 0.27, 21.3], [-1.32, 5.07, 21.69], [-1.63, 1.43, 21.86], [-3.18, 3.44, 22.1], [-4.7, 6.71, 22.58], [-5.59, 1.2, 22.56], [-6.29, 5.99, 23.02], [-1.94, 7.28, 23.42], [-5.06, 2.53, 23.54], [-3.54, 6.62, 23.95], [-3.21, 4.93, 24.25], [-5.97, 5.23, 24.56], [-5.58, 3.55, 24.82], [-4.1, 7.59, 25.26], [-1.67, 2.86, 25.44], [-2.85, 4.16, 25.77], [-1.79, 1.23, 26.24], [-4.45, 3.45, 26.21], [-6.04, 6.76, 26.63], [-5.82, 1.04, 27.11], [-2.3, 5.16, 27.09], [-4.55, 2.24, 27.54], [-3.07, 1.34, 27.41], [-8.05, 6.04, 6.62], [-12.15, 5.31, 7.07], [-8.66, 1.97, 7.14], [-10.88, 6.39, 7.27], [-10.61, 0.81, 7.39], [-6.56, 3.84, 7.95], [-9.27, 6.12, 7.89], [-8.21, 3.03, 8.37], [-9.34, 4.46, 8.63], [-8.64, 7.38, 8.9], [-10.88, 3.79, 9.3], [-10.54, 2.11, 9.57], [-7.76, 2.39, 9.95], [-7.4, 0.7, 10.18], [-11.42, 4.8, 10.57], [-8.98, 0.02, 10.73], [-10.17, 1.31, 11.07], [-10.88, 6.13, 11.53], [-6.22, 0.6, 11.54], [-7.75, 3.87, 12.01], [-9.3, 5.87, 12.24], [-9.62, 2.23, 12.42], [-8.11, 7.03, 12.8], [-12.07, 6.28, 12.81], [-11.74, 3.46, 13.98], [-10.16, 2.7, 13.99], [-8.65, 7.5, 14.38], [-8.97, 3.87, 14.55], [-10.52, 5.87, 14.79], [-10.25, 1.43, 15.25], [-7.39, 3.62, 15.26], [-6.31, 0.72, 15.73], [-7.49, 2.02, 16.07], [-6.85, 4.96, 16.21], [-9.08, 1.35, 16.6], [-10.52, 7.37, 16.87], [-7.75, 7.64, 17.24], [-7.4, 5.96, 17.51], [-9.62, 2.34, 17.9], [-8.98, 5.28, 18.04], [-10.16, 6.58, 18.38], [-9.08, 3.68, 18.84], [-11.75, 5.87, 18.85], [-5.95, 1.43, 19.32], [-7.5, 3.44, 19.55], [-9.62, 7.5, 19.73], [-11.84, 4.6, 20.11], [-10.27, 3.84, 20.12], [-9.93, 1.02, 21.29], [-8.36, 0.27, 21.3], [-6.85, 5.07, 21.69], [-7.17, 1.43, 21.86], [-8.72, 3.44, 22.1], [-10.25, 6.71, 22.57], [-11.13, 1.17, 22.57], [-11.83, 5.98, 23.02], [-7.46, 7.31, 23.38], [-10.6, 2.51, 23.52], [-9.04, 6.63, 23.88], [-8.7, 4.95, 24.18], [-11.49, 5.16, 24.51], [-11.16, 3.48, 24.82], [-9.55, 7.62, 25.19], [-7.17, 2.87, 25.38], [-8.36, 4.2, 25.71], [-7.25, 1.27, 26.13], [-9.93, 3.41, 26.12], [-11.61, 6.75, 26.38], [-11.21, 0.99, 26.74], [-7.88, 5.1, 27.11], [-10.07, 2.13, 27.36], [-8.5, 1.32, 27.38], [-11.83, 4.26, 39.25], [-9.19, 2.8, 39.46], [-3.39, 5.68, 39.2], [-5.81, 5.42, 39.05], [-8.35, 4.95, 37.49], [-11.29, 6.39, 37.31], [-5.64, 3.48, 37.32], [-3.14, 3.67, 37.46], [-11.93, 4.25, 35.38], [-8.88, 2.79, 35.37], [-3.58, 5.79, 35.24], [-6.01, 5.26, 35.33], [-8.32, 4.9, 33.4], [-11.37, 6.4, 33.44], [-5.69, 3.43, 33.52], [-3.2, 3.75, 33.44], [-11.96, 4.25, 31.52], [-8.81, 2.77, 31.37], [-3.52, 5.78, 31.75], [-5.82, 5.0, 31.3], [-8.31, 4.83, 29.17], [-11.1, 6.22, 29.42], [-5.58, 3.19, 29.62], [-2.58, 5.2, 28.95], [-10.93, 0.4, 39.25], [-10.09, 6.65, 39.46], [-2.49, 1.83, 39.2], [-4.91, 1.56, 39.05], [-7.45, 1.1, 37.49], [-10.39, 2.54, 37.31], [-6.54, 7.33, 37.32], [-4.04, 7.52, 37.46], [-11.03, 0.4, 35.38], [-9.78, 6.65, 35.37], [-2.68, 1.93, 35.24], [-5.11, 1.41, 35.33], [-7.43, 1.05, 33.39], [-10.42, 2.52, 33.39], [-6.6, 7.28, 33.6], [-4.12, 7.63, 33.4], [-10.98, 0.39, 31.31], [-9.82, 6.57, 31.46], [-2.66, 1.82, 31.63], [-5.1, 1.35, 31.35], [-7.44, 0.92, 29.31], [-10.52, 2.81, 29.61], [-6.54, 7.01, 29.92], [-4.07, 7.28, 29.57]], "relaxed_positions_A": [[-2.52, 6.04, 6.62], [-6.61, 5.31, 7.07], [-3.12, 1.97, 7.14], [-5.34, 6.39, 7.27], [-5.08, 0.81, 7.39], [-1.03, 3.84, 7.95], [-3.74, 6.12, 7.89], [-2.67, 3.03, 8.37], [-3.8, 4.46, 8.63], [-3.11, 7.38, 8.9], [-5.35, 3.79, 9.3], [-5.01, 2.11, 9.57], [-2.23, 2.39, 9.95], [-1.86, 0.7, 10.18], [-5.89, 4.8, 10.57], [-3.45, 0.02, 10.73], [-4.63, 1.31, 11.07], [-5.34, 6.13, 11.53], [-0.69, 0.6, 11.54], [-2.22, 3.87, 12.01], [-3.77, 5.87, 12.24], [-4.09, 2.23, 12.42], [-2.58, 7.03, 12.8], [-6.54, 6.28, 12.81], [-6.2, 3.46, 13.98], [-4.63, 2.7, 13.99], [-3.12, 7.5, 14.38], [-3.43, 3.87, 14.55], [-4.99, 5.87, 14.79], [-4.72, 1.43, 15.25], [-1.86, 3.62, 15.26], [-0.78, 0.72, 15.73], [-1.95, 2.02, 16.07], [-1.32, 4.96, 16.21], [-3.54, 1.35, 16.6], [-4.99, 7.37, 16.87], [-2.22, 7.64, 17.24], [-1.86, 5.96, 17.51], [-4.08, 2.34, 17.9], [-3.45, 5.28, 18.04], [-4.63, 6.58, 18.38], [-3.54, 3.68, 18.84], [-6.22, 5.87, 18.85], [-0.42, 1.43, 19.32], [-1.97, 3.44, 19.55], [-4.09, 7.5, 19.73], [-6.31, 4.6, 20.11], [-4.74, 3.84, 20.12], [-4.4, 1.02, 21.29], [-2.83, 0.27, 21.3], [-1.32, 5.07, 21.69], [-1.63, 1.43, 21.86], [-3.18, 3.44, 22.1], [-4.7, 6.7, 22.56], [-5.59, 1.2, 22.57], [-6.29, 5.99, 23.03], [-1.94, 7.29, 23.41], [-5.07, 2.55, 23.52], [-3.55, 6.62, 23.95], [-3.18, 4.94, 24.21], [-5.95, 5.24, 24.56], [-5.59, 3.56, 24.82], [-4.11, 7.61, 25.24], [-1.68, 2.87, 25.42], [-2.86, 4.18, 25.75], [-1.81, 1.25, 26.23], [-4.45, 3.46, 26.18], [-6.05, 6.78, 26.64], [-5.81, 1.06, 27.09], [-2.3, 5.18, 27.06], [-4.57, 2.27, 27.54], [-3.09, 1.38, 27.39], [-8.05, 6.04, 6.62], [-12.15, 5.31, 7.07], [-8.66, 1.97, 7.14], [-10.88, 6.39, 7.27], [-10.61, 0.81, 7.39], [-6.56, 3.84, 7.95], [-9.27, 6.12, 7.89], [-8.21, 3.03, 8.37], [-9.34, 4.46, 8.63], [-8.64, 7.38, 8.9], [-10.88, 3.79, 9.3], [-10.54, 2.11, 9.57], [-7.76, 2.39, 9.95], [-7.4, 0.7, 10.18], [-11.42, 4.8, 10.57], [-8.98, 0.02, 10.73], [-10.17, 1.31, 11.07], [-10.88, 6.13, 11.53], [-6.22, 0.6, 11.54], [-7.75, 3.87, 12.01], [-9.3, 5.87, 12.24], [-9.62, 2.23, 12.42], [-8.11, 7.03, 12.8], [-12.07, 6.28, 12.81], [-11.74, 3.46, 13.98], [-10.16, 2.7, 13.99], [-8.65, 7.5, 14.38], [-8.97, 3.87, 14.55], [-10.52, 5.87, 14.79], [-10.25, 1.43, 15.25], [-7.39, 3.62, 15.26], [-6.31, 0.72, 15.73], [-7.49, 2.02, 16.07], [-6.85, 4.96, 16.21], [-9.08, 1.35, 16.6], [-10.52, 7.37, 16.87], [-7.75, 7.64, 17.24], [-7.4, 5.96, 17.51], [-9.62, 2.34, 17.9], [-8.98, 5.28, 18.04], [-10.16, 6.58, 18.38], [-9.08, 3.68, 18.84], [-11.75, 5.87, 18.85], [-5.95, 1.43, 19.32], [-7.5, 3.44, 19.55], [-9.62, 7.5, 19.73], [-11.84, 4.6, 20.11], [-10.27, 3.84, 20.12], [-9.93, 1.02, 21.29], [-8.36, 0.27, 21.3], [-6.85, 5.07, 21.69], [-7.17, 1.43, 21.86], [-8.72, 3.44, 22.1], [-10.24, 6.69, 22.55], [-11.13, 1.18, 22.58], [-11.84, 5.98, 23.03], [-7.46, 7.31, 23.37], [-10.6, 2.53, 23.51], [-9.04, 6.61, 23.87], [-8.68, 4.95, 24.17], [-11.46, 5.18, 24.52], [-11.16, 3.49, 24.83], [-9.55, 7.62, 25.16], [-7.17, 2.88, 25.37], [-8.36, 4.2, 25.71], [-7.25, 1.26, 26.11], [-9.93, 3.42, 26.13], [-11.6, 6.78, 26.4], [-11.22, 1.01, 26.72], [-7.87, 5.1, 27.11], [-10.06, 2.12, 27.36], [-8.51, 1.28, 27.34], [-11.78, 4.19, 39.27], [-9.14, 2.73, 39.48], [-3.34, 5.62, 39.22], [-5.75, 5.35, 39.08], [-8.3, 4.88, 37.51], [-11.24, 6.32, 37.33], [-5.59, 3.41, 37.34], [-3.09, 3.61, 37.48], [-11.88, 4.18, 35.4], [-8.83, 2.73, 35.4], [-3.53, 5.72, 35.26], [-5.96, 5.2, 35.35], [-8.25, 4.83, 33.44], [-11.31, 6.34, 33.45], [-5.59, 3.29, 33.52], [-3.16, 3.74, 33.48], [-11.91, 4.19, 31.53], [-8.77, 2.74, 31.43], [-3.47, 5.73, 31.77], [-5.84, 5.07, 31.31], [-8.35, 4.82, 29.18], [-11.13, 6.26, 29.44], [-5.68, 3.24, 29.58], [-2.53, 5.23, 28.93], [-10.88, 0.34, 39.27], [-10.04, 6.58, 39.48], [-2.44, 1.76, 39.22], [-4.85, 1.5, 39.08], [-7.4, 1.03, 37.51], [-10.34, 2.47, 37.33], [-6.49, 7.26, 37.34], [-3.99, 7.46, 37.48], [-10.98, 0.33, 35.4], [-9.73, 6.58, 35.4], [-2.63, 1.87, 35.26], [-5.06, 1.34, 35.35], [-7.37, 0.99, 33.43], [-10.39, 2.46, 33.42], [-6.53, 7.17, 33.62], [-4.1, 7.61, 33.4], [-10.93, 0.35, 31.41], [-9.82, 6.54, 31.46], [-2.58, 1.69, 31.5], [-5.08, 1.48, 31.32], [-7.48, 0.94, 29.3], [-10.44, 2.65, 29.66], [-6.59, 7.07, 29.92], [-4.12, 7.25, 29.62]], "largest_force_eV_per_A": 0.03}, "notes_on_the_results": {"warnings": ["The joined cell has rearranged, moving an atom of Ge in YGe₃ by 1.7 Å, and another search could end elsewhere."]}, "run_times": ["structure search with the learned potential PET-MAD and D3 (192 atoms): 365 s on 16 vCPUs (Intel Xeon).", "r²SCAN+rVV10 potentials and edges of a bulk crystal in our DFT code (24 atoms): 6 s on 16 vCPUs (AMD EPYC).", "HSE06 band edges of a bulk crystal in our DFT code (24 atoms): 15 s on 16 vCPUs (AMD EPYC).", "r²SCAN+rVV10 relaxation of a slab in our DFT code, 3 runs (48 to 192 atoms): 90 to 656 s each on 16 vCPUs (Intel Xeon).", "r²SCAN+rVV10 single point of a slab in our DFT code (192 atoms): 255 s on 60 vCPUs (Intel Xeon).", "r²SCAN+rVV10 single point of a slab in our DFT code, 2 runs (48 to 144 atoms): 91 to 224 s each on 16 vCPUs (Intel Xeon)."]}